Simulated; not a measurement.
{"title": "B dissolved in NbO-type WN, between its sites and at its vacancies", "series": ["B in conducting nitrides, at vacancies", "B in conducting nitrides, between the sites", "Light impurities in NbO-type WN, at N vacancies", "Light impurities in NbO-type WN, at W vacancies", "Light impurities in NbO-type WN, between the sites"], "method": "Plane-wave PAW DFT in VASP 6.6.1, in a neutral periodic cell of the ideal crystal, of fixed size, with no spin–orbit coupling. The supercells have no spin, though PBEsol tested the guest's main structures for a moment. The learned potentials PET-OMat-S 1.0 and PET-MAD-S 1.6 proposed structures and shaped the optimiser's steps, and give none of the values. r²SCAN relaxed them with quicker settings: a coarse 2×2×2 k-mesh, a smearing of 0.2 eV, a cutoff of 400 eV, and softer PAW datasets, some with fewer semicore shells. Those also gave the guest's force constants, by central differences with the host held still. Its final energies are single points at 500 eV, with the recommended or harder datasets, on a 5×5×5 mesh in the coarse mesh's density (Harris's energy), extrapolated from a smearing of 0.1 eV to none. For those each structure was given any symmetry that it had within 0.1 Å, and stretched to those datasets' lattice, which was relaxed at 800 eV. r²SCAN+rVV10, PBEsol and RPBE gave single points at those structures on the coarse mesh, stretched to each one's own lattice (for r²SCAN+rVV10 only to first order, by the pressure), and take r²SCAN's correction for the mesh and its force constants. Each relaxed its own gases and elements.", "search": "Each potential relaxed the guest from starts all over the crystal and within 2.8 Å of each vacancy, and shook the lowest forms. Forms with a neighbour of another element in the vacancy, and the guest at that neighbour's site, were also sought. r²SCAN screened the unlike low ones by single points, and relaxed the likeliest. A lower form can be missed, and the guest meets no other defect or guest. Twenty random cases were searched again, harder and from another seed but with the same potentials. They gave no lower interstitial, and one trap that was 0.04 eV lower. ", "definitions": "A solution energy is that of putting one guest atom in the crystal, in the lowest form found, and is positive where that costs energy. It's static unless it has the zero-point energies, of the guest and the gas alone. At a vacancy the guest may take the empty site or lie beside it, and the removed atom joins its own pure element (N₂ gas; body-centred cubic W), so those energies are lower in a crystal that is poor in that element, and the sites are not for one equilibrium. A binding energy is that gained when an interstitial guest meets a vacancy that is already there. A solubility is the guests per host atom in equilibrium with 1 bar of each named gas, for an ideal gas and guests that don't meet. Above about −2 it only says how far the guest's activity must fall for the solution to be dilute, and any compound that the guest forms with the host would cap it. Values at a temperature count the guest's own harmonic vibrations and its equivalent places, but not the host's vibrations, expansion, melting or changes of phase, which can be worth a decade or two. A relaxation volume is the defect's swelling of the crystal at a fixed shape: the rise in the cell's pressure times its volume, over the bulk modulus for an even scaling of the perfect crystal. A free crystal's can differ much where the crystal is anisotropic or its atoms shift under pressure, and a small one even in sign. The strain energy is roughly what the even swelling would release, and hasn't been taken off.", "known_errors": "We found no sound measurement for this sort of guest and host, so these values are unchecked. In tests, a still finer mesh moved solution and binding energies by up to 0.07 eV (6%) in eight cases, harder datasets at 600 eV by up to 0.04 eV (1%) in six, and a self-consistent density moved five solution energies by up to 0.03 eV (1%). Seventeen metals' vacancies were within 3% of a second program's. The fine mesh's own correction can be 0.6 eV (20 to 60%), so the other methods, which borrow it, aren't wholly independent. The cell's size wasn't tested. Relaxation volumes come from the coarse mesh, and were up to 12% off for five interstitials, and probably about 20% for copper's vacancy, though one doubtful test gave 50%.", "host": {"name": "NbO-type WN", "structure": "NbO type, which is rock salt with ordered vacancies on a quarter of both sites", "space_group": "Pm-3m (221)", "r²SCAN lattice constants, Å": [4.107, 4.107, 4.107], "r²SCAN bulk modulus, under a uniform stretch with no relaxation, GPa": 372, "supercell": "96 sites, about 12 Å or more from their images", "formation energy, eV per atom": {"r²SCAN": -0.45, "r²SCAN+rVV10": -0.51, "PBEsol": -0.54, "RPBE": -0.23}, "r²SCAN mean Bader charges, e": {"W": 1.46, "N": -1.46}}, "forms": {"as an interstitial": {"solution energy, eV": {"from α-rhombohedral B": {"static": {"r²SCAN": -0.28, "r²SCAN+rVV10": -0.29, "PBEsol": -0.21, "RPBE": -0.18}}, "from B₂H₆, leaving H₂": {"static": {"r²SCAN": -0.16, "r²SCAN+rVV10": -0.25, "PBEsol": -0.16, "RPBE": -0.04}, "with zero-point energies": {"r²SCAN": -0.46, "r²SCAN+rVV10": -0.55, "PBEsol": -0.45, "RPBE": -0.33}}}, "agreement": "r²SCAN, r²SCAN+rVV10, PBEsol and RPBE put the static solution energy from α-rhombohedral B from -0.29 to -0.18 eV, a spread of 39% of r²SCAN's value.", "log₁₀ of the solubility in this form": {"under B₂H₆ and H₂": {"100 °C": {"r²SCAN": 8.6, "r²SCAN+rVV10": 9.9, "PBEsol": 8.5, "RPBE": 6.9}, "400 °C": {"r²SCAN": 6.6, "r²SCAN+rVV10": 7.3, "PBEsol": 6.5, "RPBE": 5.7}, "800 °C": {"r²SCAN": 5.8, "r²SCAN+rVV10": 6.2, "PBEsol": 5.7, "RPBE": 5.2}}}, "r²SCAN's lowest form": {"form": "The guest lies 2.05 Å from the nearest site, which is one of W.", "guest's nearest atoms' distances, Å": {"W": [2.15, 2.15, 2.15, 2.15, 2.15, 2.15]}, "guest's Bader charge, e": -1.01, "guest's Bader volume, Å³": 8.3, "quanta of the guest's vibrations, meV": [95, 95, 95], "relaxation volume, Å³": 5.3, "strain energy of the fixed cell, eV": 0.03, "atoms around the guest (x y z from it, Å)": "W 0.00 -2.15 0.00; W -2.15 0.00 0.00; W 0.00 0.00 2.15; W 0.00 0.00 -2.15; W 2.15 0.00 0.00; W 0.00 2.15 0.00; N -2.06 -2.06 0.00; N 0.00 -2.06 2.06; N -2.06 0.00 2.06; N 2.06 0.00 -2.06; N 2.06 2.06 0.00; N 0.00 2.06 -2.06; N 0.00 -2.06 -2.06; N 2.06 -2.06 0.00; N 2.06 0.00 2.06; N -2.06 0.00 -2.06; N 0.00 2.06 2.06; N -2.06 2.06 0.00"}}, "at the N vacancy": {"lone vacancy's formation energy, eV": {"r²SCAN": 3.07, "r²SCAN+rVV10": 3.27, "PBEsol": 3.22, "RPBE": 2.43}, "solution energy, with the making of the vacancy, eV": {"from α-rhombohedral B": {"static": {"r²SCAN": 2.82, "r²SCAN+rVV10": 3.02, "PBEsol": 3.01, "RPBE": 2.26}}, "from B₂H₆, leaving H₂": {"static": {"r²SCAN": 2.95, "r²SCAN+rVV10": 3.05, "PBEsol": 3.06, "RPBE": 2.4}, "with zero-point energies": {"r²SCAN": 2.65, "r²SCAN+rVV10": 2.75, "PBEsol": 2.77, "RPBE": 2.11}}}, "binding energy, eV": {"static": {"r²SCAN": -0.04, "r²SCAN+rVV10": -0.04, "PBEsol": 0.0, "RPBE": -0.01}, "with zero-point energies": {"r²SCAN": -0.04, "r²SCAN+rVV10": -0.04, "PBEsol": 0.01, "RPBE": -0.01}}, "agreement": "r²SCAN, r²SCAN+rVV10, PBEsol and RPBE put the static binding energy from -0.04 to 0.00 eV.", "note": "The guest is hardly bound, or repelled, at the places tried near that vacancy, and one further off may bind it more.", "in r²SCAN": {"form": "The guest lies 2.03 Å from the nearest site, which is one of W. Site with no atom of its own within 0.7 Å: N (2.9 Å from the guest).", "guest's nearest atoms' distances, Å": {"W": [2.15, 2.15, 2.15, 2.15, 2.16, 2.16]}, "guest's Bader charge, e": -1.05, "guest's Bader volume, Å³": 8.4, "quanta of the guest's vibrations, meV": [90, 97, 97], "relaxation volume, Å³": 5.1, "strain energy of the fixed cell, eV": 0.03, "atoms around the guest (x y z from it, Å)": "W 0.11 -2.14 0.00; W -2.14 0.11 0.00; W 0.02 0.02 2.15; W 0.02 0.02 -2.15; W 2.16 0.03 0.00; W 0.03 2.16 0.00; N 0.02 -2.04 2.05; N -2.04 0.02 2.05; N 0.02 -2.04 -2.05; N -2.04 0.02 -2.05; N 2.10 -2.04 0.00; N -2.04 2.10 0.00; N 2.09 0.02 -2.06; N 0.02 2.09 -2.06; N 2.09 0.02 2.06; N 0.02 2.09 2.06; N 2.09 2.09 0.00"}}, "at the W vacancy": {"lone vacancy's formation energy, eV": {"r²SCAN": 4.09, "r²SCAN+rVV10": 4.27, "PBEsol": 4.54, "RPBE": 3.71}, "solution energy, with the making of the vacancy, eV": {"from α-rhombohedral B": {"static": {"r²SCAN": 2.9, "r²SCAN+rVV10": 3.07, "PBEsol": 3.35, "RPBE": 2.74}}, "from B₂H₆, leaving H₂": {"static": {"r²SCAN": 3.03, "r²SCAN+rVV10": 3.1, "PBEsol": 3.41, "RPBE": 2.88}, "with zero-point energies": {"r²SCAN": 2.73, "r²SCAN+rVV10": 2.81, "PBEsol": 3.12, "RPBE": 2.6}}}, "binding energy, eV": {"static": {"r²SCAN": 0.9, "r²SCAN+rVV10": 0.91, "PBEsol": 0.97, "RPBE": 0.78}, "with zero-point energies": {"r²SCAN": 0.9, "r²SCAN+rVV10": 0.9, "PBEsol": 0.97, "RPBE": 0.78}}, "agreement": "r²SCAN, r²SCAN+rVV10, PBEsol and RPBE put the static binding energy from 0.78 to 0.97 eV, a spread of 21% of r²SCAN's value.", "log₁₀ of the vacancies per host atom that would trap half of the guests": {"100 °C": {"r²SCAN": -13.8, "r²SCAN+rVV10": -13.9, "PBEsol": -14.8, "RPBE": -12.2}, "400 °C": {"r²SCAN": -8.4, "r²SCAN+rVV10": -8.5, "PBEsol": -9.0, "RPBE": -7.5}, "800 °C": {"r²SCAN": -5.9, "r²SCAN+rVV10": -5.9, "PBEsol": -6.3, "RPBE": -5.4}}, "in r²SCAN": {"form": "The guest lies 1.63 Å from the nearest site, which is one of N. Site with no atom of its own within 0.7 Å: W (2.1 Å from the guest).", "guest's nearest atoms' distances, Å": {"N": [1.44, 1.44, 1.54]}, "guest's Bader charge, e": 2.19, "guest's Bader volume, Å³": 2.0, "quanta of the guest's vibrations, meV": [65, 98, 133], "relaxation volume, Å³": 2.3, "strain energy of the fixed cell, eV": 0.01, "atoms around the guest (x y z from it, Å)": "N -1.22 -0.45 -0.62; N 0.62 -0.45 1.22; N 0.56 1.33 -0.56; W -1.57 1.72 -0.67; W 0.67 1.72 1.57; N 0.62 -2.52 -0.62; N 0.61 -0.45 -2.69; N 2.69 -0.45 -0.61; W -1.45 -2.55 -0.66; W 0.66 -2.55 1.45; W -1.48 -0.44 -2.70; W 2.70 -0.44 1.48; W 0.61 1.58 -2.71; W 2.71 1.58 -0.61"}}}, "run_times": ["a perfect crystal, relaxed in r²SCAN in VASP, 4 runs (1 to 12 atoms): 75 to 417 s each on 32 vCPUs (AMD EPYC, Intel Xeon).", "a perfect crystal, relaxed in PBEsol in VASP, 3 runs (1 to 12 atoms): 55 to 209 s each on 32 vCPUs (AMD EPYC, Intel Xeon).", "a perfect crystal, relaxed in RPBE in VASP, 3 runs (1 to 12 atoms): 168 to 324 s each on 32 vCPUs (AMD EPYC).", "a perfect crystal, relaxed in r²SCAN+rVV10 in VASP, 3 runs (1 to 12 atoms): 73 to 400 s each on 32 vCPUs (AMD EPYC, Intel Xeon).", "a reference gas, relaxed in r²SCAN in VASP, with its vibrations, 3 runs (2 to 8 atoms): 197 to 926 s each on 16 vCPUs (AMD EPYC).", "a reference gas, relaxed in PBEsol in VASP, with its vibrations, 3 runs (2 to 8 atoms): 131 to 347 s each on 16 vCPUs (AMD EPYC).", "a reference gas, relaxed in RPBE in VASP, with its vibrations, 3 runs (2 to 8 atoms): 90 to 338 s each on 16 vCPUs (AMD EPYC).", "a reference gas, relaxed in r²SCAN+rVV10 in VASP, with its vibrations, 3 runs (2 to 8 atoms): 550 to 2,376 s each on 16 vCPUs (AMD EPYC).", "single points in r²SCAN and r²SCAN+rVV10 in VASP, with Bader charges by critic2, and r²SCAN's levels on the fine mesh, 7 runs (95 to 97 atoms): 2,081 to 3,985 s each on 32 vCPUs (AMD EPYC, Intel Xeon).", "a PBEsol single point in VASP, on the coarse mesh, 7 runs (95 to 97 atoms): 477 to 766 s each on 16 vCPUs (AMD EPYC, Intel Xeon).", "a RPBE single point in VASP, on the coarse mesh, 7 runs (95 to 97 atoms): 733 to 1,262 s each on 16 vCPUs (AMD EPYC, Intel Xeon).", "a search for forms and paths with the learned potential PET-OMat-S 1.0, which only proposes structures (97 atoms): 1,038 s on 8 vCPUs (AMD EPYC).", "a search for forms and paths with the learned potential PET-MAD-S 1.6, which only proposes structures (97 atoms): 2,603 s on 8 vCPUs (AMD EPYC).", "the choice of the next runs, with any further paths from the learned potential PET-OMat-S 1.0, 8 runs: 3 to 9 s each on 4 vCPUs (AMD EPYC).", "a r²SCAN single point in VASP, to screen a proposed structure, 85 runs (95 to 97 atoms): 380 to 1,116 s each on 16 vCPUs (AMD EPYC, Intel Xeon).", "a r²SCAN relaxation in VASP, with the guest's force constants, 4 runs (96 to 97 atoms): 1,416 to 2,669 s each on 32 vCPUs (AMD EPYC, Intel Xeon).", "a r²SCAN search for a saddle in VASP, with the guest's force constants and a descent to its ends (97 atoms): 7,117 s on 32 vCPUs (AMD EPYC).", "PBEsol single points in VASP, with and without spin, 4 runs (96 to 97 atoms): 1,303 to 1,816 s each on 16 vCPUs (AMD EPYC, Intel Xeon).", "a search for single sites' forms with the learned potential PET-MAD-S 1.6, which only proposes structures, 2 runs (95 atoms): 425 to 642 s each on 4 vCPUs (AMD EPYC).", "a search for single sites' forms with the learned potential PET-OMat-S 1.0, which only proposes structures, 2 runs (95 atoms): 342 to 377 s each on 4 vCPUs (AMD EPYC).", "a r²SCAN relaxation in VASP, 2 runs (95 atoms): 1,080 to 1,667 s each on 32 vCPUs (AMD EPYC).", "a search for the guest's forms at a vacancy with the learned potential PET-OMat-S 1.0, which only proposes structures, 4 runs (96 atoms): 138 to 275 s each on 8 vCPUs (AMD EPYC).", "a search for the guest's forms at a vacancy with the learned potential PET-MAD-S 1.6, which only proposes structures, 2 runs (96 atoms): 175 to 225 s each on 8 vCPUs (AMD EPYC)."]}